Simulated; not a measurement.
{"formula": "Ba3SrRe2O9", "space_group": "P6_3/m", "property": "magnetic ground state among collinear orders", "method": {"name": "r²SCAN", "program": "dft", "known_error": "On insulators without a U in our tests, it told rightly whether a magnet has a net moment or is an antiferromagnet in 124 of 135, missed measured ordered moments by 0.4 μB on average, and gave an order to 9 of 22 that really have none. Its competing phases and elements may have used any of our builds. Put on one zero, their energies agreed within 0.13 meV per atom in nine of ten, but about one magnetic run in fifty ended in another state."}, "notes": ["The moments are spins alone, and a site's is that within a sphere whose radius is about 0.4 of its atom's shortest bond. That holds only a third to three quarters of a 4d or 5d ion's spin.", "A label such as O1 counts that element's sites, in the structure's order.", "The values with spin–orbit coupling rest on a further run, with no atom moved and the spins started along c. All the others leave it out.", "The ground state's band edges weren't searched for again with spin–orbit coupling, so its gap with that may be too wide. The ground state's two gaps alone don't show whether spin–orbit coupling has inverted the bands.", "With spin–orbit coupling a gap in r²SCAN is usually too narrow, unless the bands are inverted, so it needn't be nearer the real one than the gap without.", "The magnetic orders were compared without spin–orbit coupling, which is strong on Re, and can change which is lowest."], "caution": "Some of these results are doubtful; see the notes after them.", "values": {"magnetic_order": "antiferromagnetic", "kind_of_order_is_decided_in_this_method": true, "net_moment_μB_per_formula_unit": 0.0, "site_moments_μB": {"Re": [0.35, -0.35], "O1": [0.1, -0.1]}, "with_spin_orbit": {"sizes_of_spin_moments_μB": {"Re": 0.34}}, "without_it_on_the_same_k_points": {"sizes_of_spin_moments_μB": {"Re": 0.35}}, "list_of_orders": [{"order": "the ground state's order (spins opposed in none of the Re–Re pairs at 2.40 Å and 1/3 at 6.02 Å)", "energy_meV_per_magnetic_atom": -14.1}, {"order": "spins opposed in none of the Re–Re pairs at 2.40 Å and 2/3 at 6.02 Å", "energy_meV_per_magnetic_atom": -13.6}, {"order": "parallel spins", "energy_meV_per_magnetic_atom": 0}, {"order": "spins opposed in none of the Re–Re pairs at 2.40 Å and all at 6.02 Å", "energy_meV_per_magnetic_atom": 2.0}, {"order": "spins opposed in all of the Re–Re pairs at 2.40 Å and none at 6.02 Å", "energy_meV_per_magnetic_atom": 44}]}, "structure": {"cell": {"a": 6.062, "c": 14.604}, "sites": [["Ba", "2a", 0, 0, 0.25], ["Ba", "4f", "1/3", "2/3", 0.1086], ["Sr", "2b", 0, 0, 0], ["Re", "4f", "1/3", "2/3", 0.668], ["O", "6h", 0.4665, 0.0073, 0.25], ["O", "12i", 0.1457, 0.3642, 0.6]], "relaxed_in": "r²SCAN", "starting_structure": "a guess, made by putting other elements into another crystal's structure, and relaxing or resizing it with learned potentials"}, "ground_state": {"method": "r²SCAN", "program": "dft", "energy_above_hull_meV_per_atom": 15}, "notes_on_the_results": {"notes": ["By their coarse meshes of k-points, the list's energies can be several meV off.", "Spins are parallel out to 2.39 Å, and opposed in 1/3 of the Re–Re pairs at 6.03 Å and in 2/3 at 6.06 Å. The spins form (100) layers 1.8 to 3.5 Å apart, two up and two down.", "This is the lowest state found from ten collinear starts. The list's distances and energies, per Re, are from rougher runs with fewer k-points, on the structure relaxed from parallel spins. With the two compared states relaxed and with the full k-points, this state lies 15.0 meV per Re below parallel spins. The list leaves out further states, from +24 up.", "Without a U, the gap in r²SCAN of a compound with moments on an open d shell can be several times too narrow."]}}